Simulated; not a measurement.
{"material": "Pnma Ni₂Ge(001) on R3m GeTe(11-20)", "family": "metals on semiconductors and insulators", "design": {"substrate": "GeTe", "film": "Ni2Ge", "fit": 1}, "method": "One abrupt interface between two stoichiometric slabs in vacuum, at 0 K, with the film strained to the substrate. Indices are on the axes of each space group's standard setting. Each crystal was relaxed beforehand in r²SCAN+rVV10 in VASP. The learned potential PET-MAD ranked its faces and endings, and with D3 chose the arrangement, and but for magnetic metals and some other magnets set the film's thinning and inner displacements and each slab's far face, which DFT holds as they are. r²SCAN+rVV10 in our DFT code (PAW, 480 eV, dipole correction) relaxed up to 6 Å on each side of the interface, and the same atoms of each slab alone, for up to three pairs of endings. The values are those of the pair with the highest work of separation less the cost of its two cuts, which is the potential's less what the bare slabs gain in DFT. Band edges are those of the unstrained bulk crystals in HSE06, plus any spin–orbit shift, lined up by the atoms' potentials in each slab's middle, and followed to the interface along any field there. The spin–orbit shifts of GeTe are HSE06's own, on that build. They're how far the whole zone's edges move, against the mean potential, when the coupling is turned on.", "check_against_measurements": {"summary": "The barriers were compared with published measurements on 249 pairs, whatever face was measured and with a pair's two barriers related by its measured gap, and were 0.45 eV off for electrons and 0.53 for holes (root mean square), with the largest misses on wide gaps. Their differences between two substrates under one metal beat predicting none, though for electrons only narrowly without the gaps of over 5 eV, but those between two metals on one substrate didn't: they were 0.44 eV off against 0.38, though 70% of those measured at 0.2 eV or more had the right sign. The works were compared with those of 62 pairs, mostly from liquid drops on ceramics or glass and then raised by 28% (the median by which the solid metals' calculated surface energies exceed their liquids' measured surface tensions), and were 0.76 J/m² too high on average, most of all on nitrides, SiC and diamond, and their differences were worse than predicting none (1.04 against 0.54 J/m²). The dipole is unchecked. Where two metals' barriers were calculated to differ by 0.65 eV or more, the measured difference was typically a third of that, so a ranking of metals is the calculation's, and may not hold in real contacts. The 25 electron barriers that were calculated at 0.6 eV or less, with 1.5 eV or more for holes, were 0.5 eV too low on average. About a fifth of the library was added after this comparison: most of its magnets, ordered alloys and semimetals, every crystal of over 24 atoms, and those with Pr, Nd or a noble gas. Eleven electron barriers with those metals, seven of them Cr's, were then 0.77 eV off, or 0.43 without Cr on BN, which was 2.2 eV too low. Three more were stopped unfinished.", "properties": {"electron barrier": {"bar": "missed, with an error in a change of substrate of 0.63 eV, against a bar of 0.40 and 1.31 for predicting no change", "least_change_taken_as_resolved": "0.65 eV"}, "hole barrier": {"bar": "missed, with an error in a change of substrate of 0.80 eV, against a bar of 0.40 and 1.71 for predicting no change", "least_change_taken_as_resolved": "0.8 eV"}}, "failed": {"a barrier's change between two metals on one substrate": "an error of 0.44 eV, against a bar of 0.40 and 0.38 for predicting no change", "work of separation": "an error in a change of 1.04 J/m², against a bar of 0.45 and 0.54 for predicting no change"}}, "known_limit": "Against measurements of liquid metals on crystals with a gap, this method's works of separation did worse than predicting no change. They are those of ideal, clean faces, and can be many times the measured ones, above all on diamond, SiC and nitrides. Our DFT code often warns that a k-mesh, which is shifted off Γ, lacks the crystal's symmetry. For 107 bulk crystals with that warning, the HSE06 gaps were within 0.1 eV of VASP's. Its effect on the slabs is untested.", "warnings": ["Nothing tests how far the two crystals would react in time, or whether this interface could be grown. Other faces, endings or oxygen contents can give very different values."], "caution": "Some of these results are doubtful; see the notes after them.", "substrate": {"formula": "GeTe", "space_group": "R3m", "lattice_lengths_A": [4.177, 4.177, 10.751], "face": "(11-20)", "cells_in_the_ending": 1, "outer_planes_before_relaxing": "GeTe, GeTe at 2.1 Å", "on_the_relaxed_bare_face": "each element's outermost atom lies at a depth of 0.0 Å for Te and 0.2 Å for Ge", "hse06_gap_eV": 0.6, "r2scan_rvv10_gap_without_spin_orbit_coupling_eV": 0.55, "spin_orbit_coupling_included": true, "bare_ionisation_energy_eV": 4.65, "bare_electron_affinity_eV": 4.05}, "film": {"formula": "Ni2Ge", "space_group": "Pnma", "lattice_lengths_A": [5.055, 3.787, 7.165], "face": "(001)", "cells_in_the_ending": 1, "outer_planes_before_relaxing": "Ni, Ni at 0.6 Å, Ge at 1.3 Å, Ni at 1.7 Å", "on_the_relaxed_bare_face": "each element's outermost atom lies at a depth of 0.0 Å for Ni and 0.5 Å for Ge", "note": "The lattice lengths are the unstrained crystal's, and the bare levels the strained film's.", "bare_work_function_eV": 4.79}, "fit": "4 cells of Ni₂Ge(001) on 3 of GeTe(11-20), with [010] along [1-102], in 77.8 Å² and 162 atoms; the film is strained by +2.6% and −1.0% in the plane and −0.4% along its normal", "values": {"electron_barrier_eV": 0.72, "hole_barrier_eV": -0.12, "work_of_separation_J_per_m2": 2.23, "shortest_distance_across_A": 2.3, "interface_dipole_eV": 0.02}, "standard_errors": {"electron_barrier_eV": 0.2, "hole_barrier_eV": 0.2, "interface_dipole_eV": 0.2}, "definitions": {"electron_barrier_eV": "The substrate's conduction edge less the Fermi level.", "hole_barrier_eV": "The Fermi level less the substrate's valence edge.", "work_of_separation_J_per_m2": "The energy to part the interface into two relaxed slabs, with the film still strained.", "shortest_distance_across_A": "The shortest distance between an atom of the substrate and one of the film.", "interface_dipole_eV": "How far joining raises the film's levels against the substrate's, from where a common vacuum level puts them.", "standard_errors": "Rough allowances for tied endings, a field in a slab, charge in r²SCAN's bands or a semimetal's gap on the k-mesh. They aren't statistical, and leave out the method's own error."}, "search": ["the learned potential PET-MAD, with D3's dispersion, relaxed 48 placings of 3 pairs of endings, and has a work of separation of 2.31 J/m² for this one", "GeTe ends, before relaxing and in one cell of its face, in GeTe, GeTe at 2.1 Å", "Ni₂Ge ends, before relaxing and in one cell of its face, in Ni, Ni at 0.6 Å, Ge at 1.3 Å, Ni at 1.7 Å"], "other_endings": ["in the same DFT with Ni₂Ge ending in Ni, Ge at 0.4 Å, Ni at 1.1 Å, Ni at 1.7 Å, which ranks 0.48 J/m² behind: electron barrier 0.72 eV, hole barrier −0.12 eV, dipole −0.19 eV and work of separation 1.71 J/m², with a bare work function of 4.58 eV for Ni₂Ge and Ni–Ge nearest across (its joined cell's furthest atom, of Ge, moved 2.09 Å; less sure, for charge in r²SCAN's own bands, a negative barrier, a rearranged joined cell and the start of a reaction or of mixing)", "in the same DFT with Ni₂Ge ending in Ge, Ni at 0.4 Å, Ni at 1.2 Å, Ge at 1.6 Å, which ranks 1.06 J/m² behind: electron barrier 0.80 eV, hole barrier −0.20 eV, dipole +0.01 eV and work of separation 1.17 J/m², with a bare work function of 4.87 eV for Ni₂Ge and Ni–Ge nearest across (its joined cell's furthest atom, of Ge, moved 1.87 Å; less sure, for charge in r²SCAN's own bands, a negative barrier, a rearranged joined cell and the start of a reaction or of mixing)"], "bonding": "shortest distance across 2.30 Å (Ni–Ge, the film's atom first); contacts within 1.17 times their covalent radii and 0.7 Å of both atoms' shortest: Ni–Ge 15.4 per nm² at 2.30–2.54 Å, Ni–Te 9.0 per nm² at 2.44–2.68 Å", "structure": {"cell_A": [[4.6, 6.002, 0.0], [-8.358, 6.002, 0.0], [0.0, 0.0, 50.4]], "symbols": "Ge Te Ge Te Ge Te Ge Te Ge Te Ge Te Ge Te Ge Te Ge Te Ge Te Ge Te Ge Te Ge Te Ge Te Ge Te Ge Te Ge Te Ge Te Ge Te Ge Te Ge Te Ge Te Ge Te Ge Te Ge Te Ge Te Ge Te Ge Te Ge Te Ge Te Ge Te Ge Te Ge Te Ge Ni Ni Ge Ni Ni Ge Ni Ni Ge Ni Ni Ge Ni Ni Ge Ni Ni Ge Ni Ni Ge Ni Ni Ge Ni Ni Ge Ni Ni Ge Ni Ni Ge Ni Ni Ge Ni Ni Ge Ni Ni Ge Ni Ni Ge Ni Ni Ge Ni Ni Ge Ni Ni Ge Ni Ni Ge Ni Ni Ge Ni Ni Ge Ni Ni Ge Ni Ni Ge Ni Ni Ge Ni Ni Ge Ni Ni Ge Ni Ni Ge Ni Ni Ge Ni Ni Ge Ni Ni Ge Ni Ni Ge Ni Ni", "substrate_atoms": 66, "positions_from_the_learned_potential_A": [[-4.34, 6.07, 7.5], [0.07, 8.76, 7.23], [-1.96, 8.94, 9.11], [-6.56, 5.78, 9.31], [-4.13, 6.08, 11.58], [0.1, 8.8, 11.5], [-1.76, 8.99, 13.56], [-6.51, 5.79, 13.56], [-4.06, 5.99, 15.65], [0.11, 8.8, 15.65], [-1.76, 8.99, 17.74], [-6.51, 5.79, 17.74], [-4.06, 5.99, 19.83], [0.11, 8.8, 19.83], [-1.76, 8.99, 21.92], [-6.51, 5.79, 21.92], [-4.17, 5.96, 24.21], [0.17, 8.85, 23.97], [-1.92, 9.23, 26.13], [-6.44, 5.97, 26.1], [-3.06, 6.29, 28.91], [-0.27, 9.06, 28.46], [4.3, 6.07, 7.5], [-4.25, 8.76, 7.23], [2.08, 2.94, 9.11], [2.08, 5.78, 9.31], [-0.09, 0.08, 11.58], [-4.22, 8.8, 11.5], [2.28, 2.99, 13.56], [2.13, 5.79, 13.56], [4.58, 5.99, 15.65], [-4.21, 8.8, 15.65], [2.28, 2.99, 17.74], [2.13, 5.79, 17.74], [4.58, 5.99, 19.83], [-4.21, 8.8, 19.83], [2.28, 2.99, 21.92], [2.13, 5.79, 21.92], [-3.75, 11.98, 24.12], [-4.15, 8.78, 23.99], [2.23, 3.06, 25.96], [2.12, 5.85, 26.06], [3.39, 6.2, 29.06], [-4.14, 8.84, 27.85], [-0.02, 6.07, 7.5], [-0.21, 2.76, 7.23], [-2.24, 2.94, 9.11], [-2.24, 5.78, 9.31], [0.19, 6.08, 11.58], [-0.18, 2.79, 11.5], [-2.04, 2.99, 13.56], [-2.19, 5.79, 13.56], [0.26, 5.99, 15.65], [-0.17, 2.79, 15.65], [-2.04, 2.99, 17.74], [-2.19, 5.79, 17.74], [0.26, 5.99, 19.83], [-0.17, 2.79, 19.83], [-2.04, 2.99, 21.92], [-2.19, 5.79, 21.92], [0.13, 6.03, 24.06], [-0.18, 2.82, 24.03], [-2.05, 3.01, 26.17], [-2.15, 5.83, 26.13], [0.45, 5.57, 28.25], [0.07, 2.86, 28.08], [-0.53, 9.11, 43.17], [-2.53, 10.56, 42.72], [-4.63, 5.1, 41.99], [-6.57, 6.5, 41.67], [0.09, 8.72, 40.84], [-1.97, 10.22, 40.29], [-4.36, 4.93, 39.65], [-6.61, 6.58, 39.29], [-0.42, 9.05, 38.38], [-2.69, 10.73, 38.02], [-5.07, 5.43, 37.37], [-7.16, 6.93, 36.73], [-0.6, 9.23, 36.08], [-2.52, 10.56, 35.7], [-4.51, 5.07, 34.8], [-6.44, 6.42, 34.44], [0.07, 8.75, 33.69], [-1.97, 10.26, 33.18], [-4.39, 4.92, 32.41], [-6.69, 6.59, 32.12], [-0.72, 9.19, 31.06], [-2.67, 10.74, 30.67], [-5.08, 5.58, 30.16], [-7.39, 7.01, 29.76], [3.65, 6.11, 43.17], [1.65, 7.56, 42.72], [-0.45, 2.1, 41.99], [-2.39, 3.5, 41.67], [4.27, 5.72, 40.84], [2.21, 7.21, 40.29], [-0.18, 1.93, 39.65], [-2.43, 3.58, 39.29], [3.76, 6.05, 38.38], [1.49, 7.73, 38.02], [-0.89, 2.42, 37.37], [-2.98, 3.93, 36.73], [3.58, 6.23, 36.08], [1.66, 7.56, 35.7], [-0.37, 2.1, 34.85], [-2.3, 3.44, 34.49], [4.3, 5.71, 33.83], [2.17, 7.21, 33.2], [-0.22, 1.96, 32.51], [-2.4, 3.63, 32.21], [3.81, 6.04, 31.39], [1.31, 7.88, 30.95], [-1.1, 2.4, 30.26], [-3.08, 4.07, 29.87], [-2.83, 6.11, 43.17], [-4.83, 7.56, 42.72], [-2.33, 8.1, 41.99], [-4.27, 9.5, 41.67], [-2.21, 5.72, 40.84], [-4.27, 7.21, 40.29], [-2.06, 7.93, 39.65], [-4.31, 9.58, 39.29], [-2.72, 6.05, 38.38], [-4.99, 7.73, 38.02], [-2.77, 8.43, 37.37], [-4.86, 9.93, 36.73], [-2.9, 6.23, 36.08], [-4.82, 7.56, 35.7], [-2.22, 8.09, 34.83], [-4.16, 9.41, 34.47], [-2.19, 5.74, 33.79], [-4.34, 7.18, 33.16], [-2.16, 7.99, 32.48], [-4.24, 9.54, 32.16], [-2.71, 6.07, 31.29], [-5.25, 7.83, 30.76], [-2.98, 8.36, 30.23], [-4.92, 10.04, 29.85], [1.35, 3.11, 43.17], [-0.65, 4.56, 42.72], [1.85, 5.1, 41.99], [-0.09, 6.5, 41.67], [1.97, 2.72, 40.84], [-0.1, 4.21, 40.29], [2.12, 4.93, 39.65], [-0.13, 6.58, 39.29], [1.46, 3.05, 38.38], [-0.81, 4.73, 38.02], [1.41, 5.43, 37.37], [-0.68, 6.93, 36.73], [1.28, 3.23, 36.08], [-0.64, 4.55, 35.7], [1.93, 5.1, 34.85], [0.02, 6.45, 34.46], [1.96, 2.72, 33.76], [-0.09, 4.26, 33.23], [2.17, 4.87, 32.54], [-0.26, 6.64, 32.16], [1.23, 3.22, 31.18], [-0.78, 4.7, 30.84], [1.47, 5.63, 30.37], [-0.82, 6.89, 29.69]], "relaxed_positions_A": [[-4.34, 6.07, 7.5], [0.07, 8.76, 7.23], [-1.96, 8.94, 9.11], [-6.56, 5.78, 9.31], [-4.13, 6.08, 11.58], [0.1, 8.8, 11.5], [-1.76, 8.99, 13.56], [-6.51, 5.79, 13.56], [-4.06, 5.99, 15.65], [0.11, 8.8, 15.65], [-1.76, 8.99, 17.74], [-6.51, 5.79, 17.74], [-4.06, 5.99, 19.83], [0.11, 8.8, 19.83], [-1.76, 8.99, 21.92], [-6.51, 5.79, 21.92], [-4.19, 5.93, 24.18], [0.17, 8.83, 23.96], [-1.89, 9.2, 26.12], [-6.47, 5.91, 26.12], [-3.03, 6.24, 28.92], [-0.17, 8.98, 28.4], [4.3, 6.07, 7.5], [-4.25, 8.76, 7.23], [2.08, 2.94, 9.11], [2.08, 5.78, 9.31], [-0.09, 0.08, 11.58], [-4.22, 8.8, 11.5], [2.28, 2.99, 13.56], [2.13, 5.79, 13.56], [4.58, 5.99, 15.65], [-4.21, 8.8, 15.65], [2.28, 2.99, 17.74], [2.13, 5.79, 17.74], [4.58, 5.99, 19.83], [-4.21, 8.8, 19.83], [2.28, 2.99, 21.92], [2.13, 5.79, 21.92], [-3.72, 12.0, 24.08], [-4.17, 8.79, 23.98], [2.21, 3.01, 25.91], [2.12, 5.81, 26.04], [3.38, 6.21, 29.04], [-4.13, 8.84, 27.85], [-0.02, 6.07, 7.5], [-0.21, 2.76, 7.23], [-2.24, 2.94, 9.11], [-2.24, 5.78, 9.31], [0.19, 6.08, 11.58], [-0.18, 2.79, 11.5], [-2.04, 2.99, 13.56], [-2.19, 5.79, 13.56], [0.26, 5.99, 15.65], [-0.17, 2.79, 15.65], [-2.04, 2.99, 17.74], [-2.19, 5.79, 17.74], [0.26, 5.99, 19.83], [-0.17, 2.79, 19.83], [-2.04, 2.99, 21.92], [-2.19, 5.79, 21.92], [0.16, 6.04, 23.99], [-0.21, 2.81, 24.05], [-2.13, 3.01, 26.15], [-2.2, 5.8, 26.16], [0.53, 5.53, 28.26], [0.03, 2.79, 28.1], [-0.52, 9.12, 43.15], [-2.52, 10.57, 42.7], [-4.62, 5.11, 41.98], [-6.56, 6.51, 41.66], [0.1, 8.73, 40.82], [-1.97, 10.23, 40.28], [-4.35, 4.94, 39.64], [-6.6, 6.59, 39.28], [-0.41, 9.07, 38.37], [-2.68, 10.74, 38.01], [-5.06, 5.44, 37.35], [-7.15, 6.94, 36.72], [-0.59, 9.24, 36.06], [-2.51, 10.57, 35.68], [-4.49, 5.07, 34.78], [-6.41, 6.41, 34.42], [0.12, 8.75, 33.69], [-1.95, 10.24, 33.14], [-4.36, 4.88, 32.4], [-6.67, 6.56, 32.11], [-0.75, 9.18, 30.97], [-2.66, 10.71, 30.65], [-5.05, 5.6, 30.23], [-7.39, 7.01, 29.77], [3.66, 6.12, 43.15], [1.66, 7.57, 42.7], [-0.44, 2.11, 41.98], [-2.39, 3.51, 41.66], [4.28, 5.73, 40.82], [2.21, 7.23, 40.28], [-0.18, 1.94, 39.64], [-2.42, 3.59, 39.28], [3.77, 6.06, 38.37], [1.5, 7.74, 38.01], [-0.88, 2.44, 37.35], [-2.97, 3.94, 36.72], [3.59, 6.24, 36.06], [1.67, 7.57, 35.68], [-0.36, 2.11, 34.84], [-2.29, 3.44, 34.48], [4.32, 5.71, 33.84], [2.21, 7.2, 33.16], [-0.17, 1.95, 32.53], [-2.34, 3.63, 32.22], [3.83, 6.03, 31.38], [1.29, 7.9, 30.98], [-1.1, 2.41, 30.31], [-3.1, 4.05, 29.88], [-2.82, 6.12, 43.15], [-4.82, 7.57, 42.7], [-2.32, 8.11, 41.98], [-4.26, 9.51, 41.66], [-2.2, 5.73, 40.82], [-4.27, 7.23, 40.28], [-2.05, 7.94, 39.64], [-4.3, 9.59, 39.28], [-2.71, 6.06, 38.37], [-4.98, 7.74, 38.01], [-2.76, 8.44, 37.35], [-4.85, 9.94, 36.72], [-2.89, 6.24, 36.06], [-4.81, 7.57, 35.68], [-2.2, 8.09, 34.8], [-4.14, 9.41, 34.45], [-2.16, 5.74, 33.8], [-4.32, 7.18, 33.12], [-2.14, 7.98, 32.46], [-4.23, 9.54, 32.14], [-2.66, 6.04, 31.3], [-5.27, 7.85, 30.77], [-3.01, 8.28, 30.22], [-4.89, 10.05, 29.83], [1.36, 3.12, 43.15], [-0.64, 4.57, 42.7], [1.86, 5.11, 41.98], [-0.09, 6.51, 41.66], [1.98, 2.73, 40.82], [-0.09, 4.22, 40.28], [2.12, 4.94, 39.64], [-0.12, 6.59, 39.28], [1.47, 3.06, 38.37], [-0.8, 4.74, 38.01], [1.42, 5.44, 37.35], [-0.67, 6.94, 36.72], [1.29, 3.24, 36.06], [-0.63, 4.56, 35.68], [1.95, 5.1, 34.83], [0.04, 6.45, 34.44], [1.99, 2.71, 33.78], [-0.04, 4.26, 33.21], [2.2, 4.86, 32.53], [-0.24, 6.64, 32.16], [1.23, 3.23, 31.13], [-0.75, 4.71, 30.86], [1.47, 5.66, 30.39], [-0.79, 6.86, 29.65]], "largest_force_eV_per_A": 0.036}, "notes_on_the_results": {"warnings": ["The Fermi level has reached r²SCAN's own valence band, whose carriers hold it back, so the barriers are less sure. The edges are read just behind the relaxed atoms.", "A negative barrier's size isn't reliable, since the edges were corrected after the charge had settled, and the k-mesh misses the band's extremum. It means that there is little or no barrier, and that the other is about the gap.", "The joined cell has rearranged, moving an atom of Ge in GeTe by 1.5 Å, and another search could end elsewhere.", "The crystals have begun to react or mix, and the values include that. These atoms have lost at least half of their shortest bonds to their own crystal, and are bonded to the other: 1 Ge of GeTe (from Te to Ni).", "The comparison with measurements had no search of the whole zone, and took every spin–orbit shift from r²SCAN, so it doesn't test how the edges of GeTe are found here."]}, "run_times": ["structure search with the learned potential PET-MAD and D3 (162 atoms): 274 s on 16 vCPUs (AMD EPYC).", "r²SCAN+rVV10 potentials and edges of a bulk crystal in our DFT code (2 atoms): 11 s on 16 vCPUs (AMD EPYC).", "HSE06 band edges of a bulk crystal in our DFT code (2 atoms): 11 s on 16 vCPUs (AMD EPYC).", "r²SCAN+rVV10 relaxation of a slab in our DFT code, 7 runs (66 to 162 atoms): 72 to 569 s each on 16 vCPUs (AMD EPYC, Intel Xeon).", "r²SCAN+rVV10 single point of a slab in our DFT code, 3 runs (162 atoms): 288 to 649 s each on 60 vCPUs (AMD EPYC, Intel Xeon).", "r²SCAN+rVV10 single point of a slab in our DFT code, 4 runs (66 to 96 atoms): 85 to 225 s each on 16 vCPUs (AMD EPYC).", "HSE06 band edges of GeTe, at listed points and over the zone, in our DFT code (2 atoms): 11 s on 16 vCPUs (AMD EPYC).", "HSE06 band edges of GeTe over the zone, without and with spin–orbit coupling, each started from r²SCAN, in our DFT code (2 atoms): 110 s on 16 vCPUs (Intel Xeon)."]}